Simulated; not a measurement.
{"formula": "La5Al2Ge2", "space_group": "Cmce", "property": "orbital make-up of the electronic states", "method": {"name": "r²SCAN, with Löwdin's projections of the states", "program": "our DFT code", "known_error": "In our tests on 61 crystals, our DFT code and VASP agreed within 0.05 eV on a centre and 1 point on a share nine times in ten, but another choice of orbitals often changes a share by 10 to 60% of itself, and typically moves a centre by 0.1 eV, or by 0.3 for an early metal's d and 0.7 for a metal's p."}, "notes": ["Our DFT code projects the states on free atoms' orbitals, made orthogonal by Löwdin's method, and our own script averages over energy, so counts and shares are approximate.", "A shell's centre is the mean energy of the middle 80% of its filled states, over all its element's atoms, and its marks are the means around their 10% and 90% points. Its count includes its share of the bonds, so a formally empty shell has one too.", "Energies are from the Fermi level, and states are counted down to −12 eV, or −17 for La 5d, Al 3p, Ge 4s and Ge 4p. A shell may have gaps between its marks, so its centre is a mean and needn't be a level. Weight in a distant band can pull a mark far out, and the centre too.", "Densities of states are of both spins, and are converged to about 5%, except beside narrow peaks and in dips. Those at the Fermi level are averaged over about 0.1 eV, so beside a steep edge they take in its tail.", "The rest of the states lies in shells that aren't named, such as most elements' outer s, or in no orbital, as between the atoms. Most metals' empty p shells aren't projected on, so their neighbours' counts and shares take in part of that weight.", "The d shell of La is wide enough to take in part of the neighbours' states, so its weight in the filled states and at the Fermi level can be too high.", "The f shell of La is empty in the free atom, so its count is mixed in from other states, and its weight in the filled states and at the Fermi level depends much on the projection."], "values": {"filled_shells": {"La 5d": {"electrons_per_atom": 2.0, "centre_eV": -1.44, "lower_mark_eV": -5.3, "upper_mark_eV": -0.3}, "La 4f": {"electrons_per_atom": 0.1, "centre_eV": -0.85, "lower_mark_eV": -3.2, "upper_mark_eV": -0.2}, "Al 3p": {"electrons_per_atom": 2.2, "centre_eV": -1.15, "lower_mark_eV": -3.5, "upper_mark_eV": -0.2}, "Ge 4s": {"electrons_per_atom": 1.4, "centre_eV": -7.49, "lower_mark_eV": -7.8, "upper_mark_eV": -6.9}, "Ge 4p": {"electrons_per_atom": 3.0, "centre_eV": -1.29, "lower_mark_eV": -2.3, "upper_mark_eV": -0.4}}, "states_at_the_fermi_level_per_eV_per_atom": 0.51, "mean_states_per_eV_per_atom_in_ranges_from_the_fermi_level": {"−1.5 to 0 eV": 1.07, "−0.3 to 0 eV": 0.9, "0 to 0.3 eV": 0.4, "0 to 1.5 eV": 0.82}, "shares_at_the_fermi_level_percent": {"La 5d": 48, "Al 3p": 25, "Ge 4p": 14, "La 4f": 7, "the rest": 6}, "states_at_the_fermi_level_per_eV_per_atom_of_its_element": {"La 5d": 0.44, "La 4f": 0.062, "Al 3p": 0.57, "Ge 4s": 0.005, "Ge 4p": 0.31}}, "structure": {"cell": {"a": 16.199, "b": 8.165, "c": 8.258}, "sites": [["La", "4a", 0, 0, 0], ["La", "16g", 0.1485, 0.1735, 0.331], ["Al", "8f", 0, 0.1118, 0.6124], ["Ge", "8d", 0.1982, 0, 0]], "relaxed_in": "r²SCAN", "starting_structure": "a guess, made by putting other elements into a known structure and scaling its cell"}, "ground_state": {"method": "r²SCAN", "program": "our DFT code", "energy_above_hull_meV_per_atom": 66, "magnetic_order": "none"}, "notes_on_the_results": {"notes": ["Within 1.5 eV of the Fermi level the density of states, per eV and atom and averaged over about 0.1 eV, is highest (1.32) at −1.05 eV. It stays above half of that from −1.78 to −0.08 eV, which reaches beyond those 1.5 eV. Within 1.5 eV of the Fermi level it is lowest (0.35) at +0.15 eV."]}, "run_times": {"this_property": ["Our DFT code, r²SCAN single point with density of states (18 atoms, 5×5×5 k-mesh, 648-point k-mesh for the density of states): 65 s on 16 vCPUs (AMD EPYC)."]}}